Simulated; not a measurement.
{"series": "Paramagnetic pairs with Sn on a site of C in diamond, at the charge +1", "what_changes": "its partner (a small v is a vacancy)", "about": "These values are gathered from the members' own records, and the series may have further members that aren't given here. A pair of members is compared in the methods that have both. The methods disagree on it if two put it in opposite orders, each by more than any stated margin, and it's otherwise too close to tell if one is within that margin. Signs are counted likewise. A percentage is null where the mean size is within the margin. Agreement between methods doesn't show that they're right.", "quantities": [{"quantity": "the principal hyperfine coupling of ¹³C, for the shell and along the axis where it's largest in HSE06, in MHz", "methods_and_checks": ["These are calculated by DFT in VASP, in HSE06, a dielectric-dependent PBE0, r²SCAN and PBEsol, all at HSE06's static structure, with no spin–orbit coupling. Even in the hybrids, a small isotropic part can be off by tens of per cent or more for that reason, as each record's tests on radicals show. Each cell has one k-point. For the same spin density a coupling goes as 1/S. Against measured couplings, HSE06's median error in size was 7% for nuclei other than transition-metal guests' own, which passed our check, and 39% for those, which missed it: d³ and d⁵ ions were too small, and the d⁷ and d⁸ ions of Co, Ni and Cu too large."], "members": [{"member": "Be_C, S = 1/2", "note": "its own record has a further note. The energy changes little in HSE06 as the spin is shared otherwise among its atoms, so a real centre may share it otherwise, or show an average.", "HSE06": 107.0, "DD-PBE0": 96.3, "r²SCAN": 103.0, "PBEsol": 68.9}, {"member": "Mg_C, S = 1/2", "note": "its own record has a further note. The energy changes little in HSE06 as the spin is shared otherwise among its atoms, so a real centre may share it otherwise, or show an average.", "HSE06": 104.0, "DD-PBE0": 96.0, "r²SCAN": 105.0, "PBEsol": 70.9}, {"member": "O_C, S = 1/2", "HSE06": 274.0, "DD-PBE0": 260.0, "r²SCAN": 326.0, "PBEsol": 209.0}, {"member": "v_C, S = 1/2", "note": "its own record has a further note. In like centres the energy changes little in HSE06 as the spin is shared otherwise among their atoms, so this one may share it otherwise, or show an average.", "HSE06": 133.0, "DD-PBE0": 124.0, "r²SCAN": 134.0, "PBEsol": 85.9}], "agreement": {"margin": 1.0, "all methods": {"on_each_member's_sign": {"agree": 4, "disagree": 0}, "on_each_pair's_order": {"agree": 5, "disagree": 1}}, "DD-PBE0 against HSE06": {"on_each_member's_sign": {"agree": 4, "disagree": 0}, "on_each_pair's_order": {"agree": 5, "disagree": 0, "too_close_to_tell": 1}, "mean_difference": -10.4, "mean_absolute_difference_as_percent_of_the_mean_size": 6.7, "mean_absolute_difference_in_changes_between_members_as_percent_of_their_mean_size": 3.7}, "r²SCAN against HSE06": {"on_each_member's_sign": {"agree": 4, "disagree": 0}, "on_each_pair's_order": {"agree": 5, "disagree": 1}, "mean_difference": 12.5, "mean_absolute_difference_as_percent_of_the_mean_size": 9.4, "mean_absolute_difference_in_changes_between_members_as_percent_of_their_mean_size": 31.3}, "PBEsol against HSE06": {"on_each_member's_sign": {"agree": 4, "disagree": 0}, "on_each_pair's_order": {"agree": 5, "disagree": 1}, "mean_difference": -45.8, "mean_absolute_difference_as_percent_of_the_mean_size": 29.7, "mean_absolute_difference_in_changes_between_members_as_percent_of_their_mean_size": 19.5}}}]}